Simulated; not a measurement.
{"formula": "Eu3Pd2P4", "space_group": "C2/m", "property": "Bader charges", "method": {"name": "r²SCAN, with Bader's analysis of the density", "program": "our DFT code", "known_error": "In our tests on over 100 crystals, our DFT code's and VASP's mean charges of an element differed by 0.01 e in the median, and by about 0.3 e at most, in perchlorates, where our DFT code's match a calculation with all the electrons."}, "notes": ["Sites are numbered by element in the order of the structure's list, and are given only where an element's atoms differ by 0.05 e or more.", "A Bader charge is not an oxidation state: in a salt it's usually smaller, and in an alloy it also counts how the atoms share the space.", "Our own script averages the atoms' charges, and gives any maximum of the density on a bond between two like atoms of a non-metal or metalloid to those atoms.", "Electrons between the atoms, as in an electride, count as an atom's unless the density has a maximum there.", "The remaining notes are on the crystal's structure and ground state.", "r²SCAN puts Eu's filled 4f levels too high, which narrows the gap of a compound of divalent Eu or closes it, and its volume can be 5% too small.", "r²SCAN can choose the wrong magnetic order in a metal."], "caution": "The crystal's structure or ground state is in some doubt; see the notes after the results.", "structure": {"cell": {"a": 10.836, "b": 4.217, "c": 8.075, "beta": 98.87}, "sites": [["Eu", "2a", 0, 0, 0], ["Eu", "4i", 0.3347, 0, 0.3297], ["Pd", "4i", 0.3888, 0, 0.7209], ["P", "4i", 0.0565, 0, 0.3924], ["P", "4i", 0.2782, 0, 0.9493]], "relaxed_in": "r²SCAN", "starting_structure": "a guess, made by putting other elements into another crystal's structure, and relaxing or resizing it with learned potentials"}, "values": {"mean_charges_e": {"Eu": 1.44, "Pd": -0.58, "P": -0.79}, "charges_of_unlike_sites_e": {"P1": -0.82, "P2": -0.75}, "mean_basin_volumes_Å3": {"Eu": 18.7, "Pd": 20.9, "P": 21.1}}, "ground_state": {"method": "r²SCAN", "program": "our DFT code", "energy_above_hull_meV_per_atom": 0, "magnetic_order": "ferromagnetic", "kind_of_order_is_decided_in_this_method": false}, "notes_on_the_results": {"notes": ["The remaining notes are on the crystal's structure and ground state.", "The magnetic order is undecided, since the lowest states are too close to rank with confidence."]}, "run_times": {"this_property": ["Our DFT code, r²SCAN single point with Bader charges (9 atoms, 480 k-points, spin-polarised): 58 s on 16 vCPUs (Intel Xeon)."]}}